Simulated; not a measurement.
{"formula": "CaIr6Al12", "space_group": "R-3m", "property": "orbital make-up of the electronic states", "method": {"name": "r²SCAN, with Löwdin's projections of the states", "program": "our DFT code", "known_error": "In our tests on 61 crystals, our DFT code and VASP agreed within 0.05 eV on a centre and 1 point on a share nine times in ten, but another choice of orbitals often changes a share by 10 to 60% of itself, and typically moves a centre by 0.1 eV, or by 0.3 for an early metal's d and 0.7 for a metal's p."}, "notes": ["Our DFT code projects the states on free atoms' orbitals, made orthogonal by Löwdin's method, and our own script averages over energy, so counts and shares are approximate.", "A shell's centre is the mean energy of the middle 80% of its filled states, over all its element's atoms, and its marks are the means around their 10% and 90% points. Its count includes its share of the bonds, so a formally empty shell has one too.", "Energies are from the Fermi level, and states are counted down to −12 eV, or −17 for Al 3p. A shell may have gaps between its marks, so its centre is a mean and needn't be a level. Weight in a distant band can pull a mark far out, and the centre too.", "Densities of states are of both spins, and are converged to about 5%, except beside narrow peaks and in dips. Those at the Fermi level are averaged over about 0.1 eV, so beside a steep edge they take in its tail.", "The rest of the states lies in shells that aren't named, such as most elements' outer s, or in no orbital, as between the atoms. Most metals' empty p shells aren't projected on, so their neighbours' counts and shares take in part of that weight.", "The empty d shell of Ca is projected on for the shares, and not for the counts.", "The d shell of Ca is wide enough to take in part of the neighbours' states, so its weight at the Fermi level can be too high.", "These states are calculated without spin–orbit coupling, which would split Ir 5d."], "structure": {"cell": {"a": 11.442, "c": 8.463}, "sites": [["Ca", "3a", 0, 0, 0], ["Ir", "18h", 0.1369, 0.8631, 0.594], ["Al", "18g", 0.38, 0, 0.5], ["Al", "18h", 0.0938, 0.9062, 0.3191]], "relaxed_in": "r²SCAN", "starting_structure": "a guess, made by putting other elements into a known structure and scaling its cell"}, "values": {"filled_shells": {"Ir 5d": {"electrons_per_atom": 8.3, "centre_eV": -2.97, "lower_mark_eV": -5.1, "upper_mark_eV": -1.2}, "Al 3p": {"electrons_per_atom": 2.1, "centre_eV": -3.71, "lower_mark_eV": -7.7, "upper_mark_eV": -0.6}}, "states_at_the_fermi_level_per_eV_per_atom": 0.32, "mean_states_per_eV_per_atom_in_ranges_from_the_fermi_level": {"−1.5 to 0 eV": 0.53, "−0.3 to 0 eV": 0.44, "0 to 0.3 eV": 0.23, "0 to 1.5 eV": 0.21}, "shares_at_the_fermi_level_percent": {"Al 3p": 52, "Ir 5d": 26, "Ca 3d": 4, "the rest": 17}, "states_at_the_fermi_level_per_eV_per_atom_of_its_element": {"Ca 3d": 0.26, "Ir 5d": 0.27, "Al 3p": 0.27}}, "ground_state": {"method": "r²SCAN", "program": "our DFT code", "energy_above_hull_meV_per_atom": 121, "magnetic_order": "none"}, "notes_on_the_results": {"notes": ["Within 1.5 eV of the Fermi level the density of states, per eV and atom and averaged over about 0.1 eV, is highest (0.68) at −1.20 eV. Within 1.5 eV of the Fermi level it is lowest (0.033) at the upper end of that range."]}, "run_times": {"this_property": ["Our DFT code, r²SCAN single point with density of states, 2 runs (19 atoms, 6×6×6 k-mesh, 10×10×10 k-mesh for the density of states): 28 s each on 16 vCPUs (AMD EPYC).", "Of these, the runs added for the analysis of the shells (methods run: r²SCAN) used 7.5 vCPU-minutes.", "Of these, the runs added for the analysis of the Fermi level (methods run: r²SCAN) used 7.5 vCPU-minutes.", "A calculation may also rest on runs that weren't added for it."]}}